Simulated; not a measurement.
{"material": "P-6m2 MoP(10-10) on Pm-3m Ca₃BiN(100)", "family": "metals on semiconductors and insulators", "design": {"substrate": "Ca3BiN", "film": "MoP", "fit": 1}, "method": "One abrupt interface between two stoichiometric slabs in vacuum, at 0 K, with the film strained to the substrate. Indices are on the axes of each space group's standard setting. Each crystal was relaxed beforehand in r²SCAN+rVV10 in VASP. The learned potential PET-MAD ranked its faces and endings, and with D3 chose the arrangement, and but for magnetic metals and some other magnets set the film's thinning and inner displacements and each slab's far face, which DFT holds as they are. r²SCAN+rVV10 in our DFT code (PAW, 480 eV, dipole correction) relaxed up to 6 Å on each side of the interface, and the same atoms of each slab alone, for up to three pairs of endings. The values are those of the pair with the highest work of separation less the cost of its two cuts, which is the potential's. Band edges are those of the unstrained bulk crystals in HSE06, plus any spin–orbit shift, lined up by the atoms' potentials in each slab's middle, and followed to the interface along any field there. The spin–orbit shifts of Ca₃BiN are HSE06's own, on that build. They're how far the whole zone's edges move, against the mean potential, when the coupling is turned on.", "check_against_measurements": {"summary": "The barriers were compared with published measurements on 249 pairs, whatever face was measured and with a pair's two barriers related by its measured gap, and were 0.45 eV off for electrons and 0.53 for holes (root mean square), with the largest misses on wide gaps. Their differences between two substrates under one metal beat predicting none, though for electrons only narrowly without the gaps of over 5 eV, but those between two metals on one substrate didn't: they were 0.44 eV off against 0.38, though 70% of those measured at 0.2 eV or more had the right sign. The works were compared with those of 62 pairs, mostly from liquid drops on ceramics or glass and then raised by 28% (the median by which the solid metals' calculated surface energies exceed their liquids' measured surface tensions), and were 0.76 J/m² too high on average, most of all on nitrides, SiC and diamond, and their differences were worse than predicting none (1.04 against 0.54 J/m²). The dipole is unchecked. Where two metals' barriers were calculated to differ by 0.65 eV or more, the measured difference was typically a third of that, so a ranking of metals is the calculation's, and may not hold in real contacts. The 25 electron barriers that were calculated at 0.6 eV or less, with 1.5 eV or more for holes, were 0.5 eV too low on average. About a fifth of the library was added after this comparison: most of its magnets, ordered alloys and semimetals, every crystal of over 24 atoms, and those with Pr, Nd or a noble gas. Eleven electron barriers with those metals, seven of them Cr's, were then 0.77 eV off, or 0.43 without Cr on BN, which was 2.2 eV too low. Three more were stopped unfinished.", "properties": {"electron barrier": {"bar": "missed, with an error in a change of substrate of 0.63 eV, against a bar of 0.40 and 1.31 for predicting no change", "least_change_taken_as_resolved": "0.65 eV"}, "hole barrier": {"bar": "missed, with an error in a change of substrate of 0.80 eV, against a bar of 0.40 and 1.71 for predicting no change", "least_change_taken_as_resolved": "0.8 eV"}}, "failed": {"a barrier's change between two metals on one substrate": "an error of 0.44 eV, against a bar of 0.40 and 0.38 for predicting no change", "work of separation": "an error in a change of 1.04 J/m², against a bar of 0.45 and 0.54 for predicting no change"}}, "known_limit": "Against measurements of liquid metals on crystals with a gap, this method's works of separation did worse than predicting no change. They are those of ideal, clean faces, and can be many times the measured ones, above all on diamond, SiC and nitrides.", "warnings": ["Nothing tests how far the two crystals would react in time, or whether this interface could be grown. Other faces, endings or oxygen contents can give very different values."], "caution": "Some of these results are doubtful; see the notes after them.", "substrate": {"formula": "Ca3BiN", "space_group": "Pm-3m", "lattice_lengths_A": [4.877, 4.877, 4.877], "face": "(100)", "cells_in_the_ending": 2, "outer_planes_before_relaxing": "Ca₂N, Ca₂Bi₂ at 2.4 Å", "on_the_relaxed_bare_face": "each element's outermost atom lies at a depth of 0.0 Å for Ca, 0.1 Å for N and 2.3 Å for Bi", "hse06_gap_eV": 0.6, "r2scan_rvv10_gap_without_spin_orbit_coupling_eV": 0.7, "spin_orbit_coupling_included": true, "bare_ionisation_energy_eV": 2.1, "bare_electron_affinity_eV": 1.49}, "film": {"formula": "MoP", "space_group": "P-6m2", "lattice_lengths_A": [3.229, 3.229, 3.18], "face": "(10-10)", "cells_in_the_ending": 1, "outer_planes_before_relaxing": "P, Mo at 0.9 Å, P at 2.8 Å", "on_the_relaxed_bare_face": "each element's outermost atom lies at a depth of 0.0 Å for P and 1.0 Å for Mo", "note": "The lattice lengths are the unstrained crystal's, and the bare levels the strained film's.", "bare_work_function_eV": 5.43}, "fit": "9 cells of MoP(10-10) on 4 of Ca₃BiN(100), with [0001] along [001], in 95.1 Å² and 190 atoms; the film is strained by +2.2% and +0.7% in the plane and −1.0% along its normal", "values": {"electron_barrier_eV": null, "hole_barrier_eV": null, "work_of_separation_J_per_m2": 1.75, "shortest_distance_across_A": 1.62, "interface_dipole_eV": null}, "standard_errors": {"electron_barrier_eV": null, "hole_barrier_eV": null, "interface_dipole_eV": null}, "definitions": {"electron_barrier_eV": "The substrate's conduction edge less the Fermi level.", "hole_barrier_eV": "The Fermi level less the substrate's valence edge.", "work_of_separation_J_per_m2": "The energy to part the interface into two relaxed slabs, with the film still strained.", "shortest_distance_across_A": "The shortest distance between an atom of the substrate and one of the film.", "interface_dipole_eV": "How far joining raises the film's levels against the substrate's, from where a common vacuum level puts them.", "standard_errors": "Rough allowances for tied endings, a field in a slab, charge in r²SCAN's bands or a semimetal's gap on the k-mesh. They aren't statistical, and leave out the method's own error."}, "search": ["the learned potential PET-MAD, with D3's dispersion, relaxed 32 placings of 2 pairs of endings, and has a work of separation of 2.07 J/m² for this one", "Ca₃BiN(100) is made neutral by a partly filled outer plane, and ends, before relaxing and in 2 cells of its face, in Ca₂N, Ca₂Bi₂ at 2.4 Å", "MoP ends, before relaxing and in one cell of its face, in P, Mo at 0.9 Å, P at 2.8 Å"], "other_endings": null, "bonding": "shortest distance across 1.62 Å (P–N, the film's atom first); contacts within 1.17 times their covalent radii and 0.7 Å of both atoms' shortest: P–N 2.1 per nm² at 1.62–1.67 Å, P–Ca 9.5 per nm² at 2.75–3.27 Å, Mo–Ca 4.2 per nm² at 3.06–3.25 Å", "structure": {"cell_A": [[0.0, 9.754, 0.0], [-9.754, 0.0, 0.0], [0.0, 0.0, 51.2]], "symbols": "Ca Ca N Ca Bi Ca Bi Ca Ca N Ca Ca N Ca Bi Ca Bi Ca Ca N Ca Ca N Ca Bi Ca Bi Ca Ca N Ca Ca N Ca Bi Ca Bi Ca Ca N Ca Ca N Ca Bi Ca Bi Ca Ca N Ca Ca N Ca Bi Ca Bi Ca Ca N Ca Ca N Ca Bi Ca Bi Ca Ca N Ca Ca N Ca Bi Ca Bi Ca Ca N Ca Ca N Ca Bi Ca Bi Ca Ca N Ca Ca N Ca Bi Ca Bi Ca Ca N Mo P Mo P Mo P Mo P Mo P Mo P Mo P Mo P Mo P Mo P Mo P Mo P Mo P Mo P Mo P Mo P Mo P Mo P Mo P Mo P Mo P Mo P Mo P Mo P Mo P Mo P Mo P Mo P Mo P Mo P Mo P Mo P Mo P Mo P Mo P Mo P Mo P Mo P Mo P Mo P Mo P Mo P Mo P Mo P Mo P", "substrate_atoms": 100, "positions_from_the_learned_potential_A": [[-0.31, 2.44, 6.6], [-2.96, 9.75, 6.53], [-2.41, 2.44, 6.6], [-2.73, 2.44, 8.9], [-9.69, 9.75, 8.77], [-7.14, 2.44, 9.04], [-4.94, 9.75, 9.08], [-0.03, 2.44, 11.28], [-2.43, 9.75, 11.34], [-2.43, 2.44, 11.4], [-4.86, 2.44, 11.45], [-7.33, 0.0, 11.38], [-7.33, 2.44, 11.34], [-2.44, 2.44, 13.8], [0.0, 0.0, 13.8], [-7.32, 2.44, 13.8], [-4.88, 0.0, 13.8], [0.0, 2.44, 16.24], [-2.44, 0.0, 16.24], [-2.44, 2.44, 16.24], [-4.88, 2.44, 16.24], [-7.32, 0.0, 16.24], [-7.32, 2.44, 16.24], [-2.44, 2.44, 18.67], [0.0, 0.0, 18.67], [-7.32, 2.44, 18.67], [-4.88, 0.0, 18.67], [0.0, 2.44, 21.11], [-2.44, 0.0, 21.11], [-2.44, 2.44, 21.11], [-4.88, 2.44, 21.11], [-7.32, 0.0, 21.11], [-7.32, 2.44, 21.11], [-2.44, 2.44, 23.55], [0.0, 0.0, 23.55], [-7.32, 2.44, 23.55], [-4.88, 0.0, 23.55], [-9.73, 2.42, 25.92], [-2.46, 0.01, 25.98], [-2.44, 2.44, 26.01], [-4.91, 2.46, 26.1], [-7.3, 0.01, 26.06], [-7.32, 2.44, 25.99], [-2.3, 2.51, 28.36], [-0.06, 0.02, 28.19], [-7.55, 2.55, 28.63], [-4.87, 0.04, 28.37], [-5.16, 2.15, 30.83], [-8.98, 8.74, 30.95], [-7.25, 3.14, 31.03], [-0.31, 7.32, 6.6], [-2.96, 4.87, 6.53], [-2.41, 7.31, 6.6], [-2.73, 7.31, 8.9], [-9.69, 4.88, 8.77], [-7.14, 7.31, 9.04], [-4.94, 4.87, 9.08], [-0.03, 7.31, 11.28], [-2.43, 4.88, 11.34], [-2.43, 7.31, 11.4], [-4.86, 7.31, 11.45], [-7.33, 4.88, 11.38], [-7.33, 7.31, 11.34], [-2.44, 7.32, 13.8], [0.0, 4.88, 13.8], [-7.32, 7.32, 13.8], [-4.88, 4.88, 13.8], [0.0, 7.32, 16.24], [-2.44, 4.88, 16.24], [-2.44, 7.32, 16.24], [-4.88, 7.32, 16.24], [-7.32, 4.88, 16.24], [-7.32, 7.32, 16.24], [-2.44, 7.32, 18.67], [0.0, 4.88, 18.67], [-7.32, 7.32, 18.67], [-4.88, 4.88, 18.67], [0.0, 7.32, 21.11], [-2.44, 4.88, 21.11], [-2.44, 7.32, 21.11], [-4.88, 7.32, 21.11], [-7.32, 4.88, 21.11], [-7.32, 7.32, 21.11], [-2.44, 7.32, 23.55], [0.0, 4.88, 23.55], [-7.32, 7.32, 23.55], [-4.88, 4.88, 23.55], [-9.73, 7.34, 25.93], [-2.48, 4.88, 25.94], [-2.44, 7.33, 26.0], [-4.88, 7.3, 26.03], [-7.29, 4.85, 25.97], [-7.3, 7.3, 25.99], [-2.34, 7.27, 28.34], [-0.07, 4.91, 28.08], [-7.36, 7.12, 28.41], [-4.82, 4.89, 28.44], [-5.2, 7.88, 30.85], [-8.74, 4.96, 30.9], [-7.37, 6.96, 30.98], [-8.78, 5.06, 44.67], [-7.16, 3.43, 44.01], [-7.16, 5.06, 42.11], [-5.53, 3.44, 41.2], [-8.78, 5.06, 39.35], [-7.16, 3.43, 38.43], [-7.16, 5.06, 36.58], [-5.54, 3.46, 35.65], [-5.57, 5.06, 33.82], [-7.17, 3.31, 32.67], [-2.28, 5.06, 44.67], [-0.65, 3.43, 44.01], [-0.65, 5.06, 42.11], [-8.78, 3.44, 41.2], [-2.28, 5.06, 39.35], [-0.66, 3.43, 38.43], [-0.66, 5.06, 36.59], [-8.79, 3.43, 35.65], [-8.77, 5.06, 33.89], [-0.66, 3.44, 32.82], [-5.53, 5.06, 44.67], [-3.9, 3.43, 44.01], [-3.91, 5.06, 42.11], [-2.28, 3.44, 41.2], [-5.53, 5.06, 39.35], [-3.91, 3.43, 38.43], [-3.9, 5.06, 36.58], [-2.28, 3.44, 35.68], [-2.24, 5.06, 33.88], [-3.88, 3.47, 32.87], [-8.78, 1.81, 44.67], [-7.16, 0.18, 44.01], [-7.16, 1.81, 42.11], [-5.53, 0.19, 41.2], [-8.78, 1.81, 39.35], [-7.16, 0.18, 38.43], [-7.16, 1.82, 36.59], [-5.53, 0.18, 35.7], [-5.53, 1.8, 33.93], [-7.11, 0.17, 32.83], [-2.28, 1.81, 44.67], [-0.65, 0.18, 44.01], [-0.65, 1.81, 42.11], [-8.78, 0.19, 41.2], [-2.28, 1.81, 39.35], [-0.66, 0.18, 38.43], [-0.66, 1.81, 36.59], [-8.78, 0.2, 35.71], [-8.8, 1.79, 33.89], [-0.7, 0.21, 32.93], [-5.53, 1.81, 44.67], [-3.9, 0.18, 44.01], [-3.91, 1.81, 42.11], [-2.28, 0.19, 41.2], [-5.53, 1.81, 39.35], [-3.91, 0.18, 38.43], [-3.91, 1.82, 36.59], [-2.3, 0.18, 35.68], [-2.31, 1.82, 33.89], [-3.96, 0.17, 32.82], [-8.78, 8.31, 44.67], [-7.16, 6.69, 44.01], [-7.16, 8.31, 42.11], [-5.53, 6.69, 41.2], [-8.78, 8.31, 39.35], [-7.16, 6.68, 38.43], [-7.16, 8.31, 36.6], [-5.54, 6.65, 35.65], [-5.54, 8.31, 33.93], [-7.24, 6.8, 32.67], [-2.28, 8.31, 44.67], [-0.65, 6.69, 44.01], [-0.65, 8.31, 42.11], [-8.78, 6.69, 41.2], [-2.28, 8.31, 39.35], [-0.66, 6.68, 38.43], [-0.66, 8.31, 36.6], [-8.79, 6.68, 35.68], [-8.79, 8.33, 33.96], [-0.62, 6.71, 32.8], [-5.53, 8.31, 44.67], [-3.9, 6.69, 44.01], [-3.91, 8.31, 42.11], [-2.28, 6.69, 41.2], [-5.53, 8.31, 39.35], [-3.91, 6.68, 38.43], [-3.91, 8.3, 36.59], [-2.27, 6.69, 35.67], [-2.29, 8.31, 33.88], [-3.86, 6.63, 32.87]], "relaxed_positions_A": [[-0.31, 2.44, 6.6], [-2.96, 9.75, 6.53], [-2.41, 2.44, 6.6], [-2.73, 2.44, 8.9], [-9.69, 9.75, 8.77], [-7.14, 2.44, 9.04], [-4.94, 9.75, 9.08], [-0.03, 2.44, 11.28], [-2.43, 9.75, 11.34], [-2.43, 2.44, 11.4], [-4.86, 2.44, 11.45], [-7.33, 0.0, 11.38], [-7.33, 2.44, 11.34], [-2.44, 2.44, 13.8], [0.0, 0.0, 13.8], [-7.32, 2.44, 13.8], [-4.88, 0.0, 13.8], [0.0, 2.44, 16.24], [-2.44, 0.0, 16.24], [-2.44, 2.44, 16.24], [-4.88, 2.44, 16.24], [-7.32, 0.0, 16.24], [-7.32, 2.44, 16.24], [-2.44, 2.44, 18.67], [0.0, 0.0, 18.67], [-7.32, 2.44, 18.67], [-4.88, 0.0, 18.67], [0.0, 2.44, 21.11], [-2.44, 0.0, 21.11], [-2.44, 2.44, 21.11], [-4.88, 2.44, 21.11], [-7.32, 0.0, 21.11], [-7.32, 2.44, 21.11], [-2.44, 2.44, 23.55], [0.0, 0.0, 23.55], [-7.32, 2.44, 23.55], [-4.88, 0.0, 23.55], [-9.75, 2.43, 25.91], [-2.47, 0.01, 25.97], [-2.45, 2.44, 26.01], [-4.9, 2.46, 26.09], [-7.3, 0.01, 26.03], [-7.33, 2.44, 26.04], [-2.29, 2.48, 28.33], [-0.05, 0.01, 28.2], [-7.54, 2.5, 28.49], [-4.88, 0.03, 28.41], [-5.12, 2.28, 30.79], [-8.96, 8.76, 30.96], [-7.21, 3.19, 31.13], [-0.31, 7.32, 6.6], [-2.96, 4.87, 6.53], [-2.41, 7.31, 6.6], [-2.73, 7.31, 8.9], [-9.69, 4.88, 8.77], [-7.14, 7.31, 9.04], [-4.94, 4.87, 9.08], [-0.03, 7.31, 11.28], [-2.43, 4.88, 11.34], [-2.43, 7.31, 11.4], [-4.86, 7.31, 11.45], [-7.33, 4.88, 11.38], [-7.33, 7.31, 11.34], [-2.44, 7.32, 13.8], [0.0, 4.88, 13.8], [-7.32, 7.32, 13.8], [-4.88, 4.88, 13.8], [0.0, 7.32, 16.24], [-2.44, 4.88, 16.24], [-2.44, 7.32, 16.24], [-4.88, 7.32, 16.24], [-7.32, 4.88, 16.24], [-7.32, 7.32, 16.24], [-2.44, 7.32, 18.67], [0.0, 4.88, 18.67], [-7.32, 7.32, 18.67], [-4.88, 4.88, 18.67], [0.0, 7.32, 21.11], [-2.44, 4.88, 21.11], [-2.44, 7.32, 21.11], [-4.88, 7.32, 21.11], [-7.32, 4.88, 21.11], [-7.32, 7.32, 21.11], [-2.44, 7.32, 23.55], [0.0, 4.88, 23.55], [-7.32, 7.32, 23.55], [-4.88, 4.88, 23.55], [-9.74, 7.33, 25.91], [-2.48, 4.87, 25.94], [-2.45, 7.32, 25.99], [-4.88, 7.3, 26.02], [-7.29, 4.85, 25.96], [-7.3, 7.3, 26.0], [-2.33, 7.28, 28.31], [-0.07, 4.89, 28.09], [-7.38, 7.17, 28.34], [-4.82, 4.89, 28.47], [-5.17, 7.7, 30.8], [-8.72, 4.96, 30.89], [-7.37, 6.97, 31.03], [-8.78, 5.06, 44.74], [-7.15, 3.44, 44.09], [-7.15, 5.06, 42.18], [-5.53, 3.44, 41.28], [-8.78, 5.06, 39.42], [-7.15, 3.44, 38.5], [-7.15, 5.06, 36.66], [-5.53, 3.47, 35.71], [-5.58, 5.06, 33.89], [-7.17, 3.33, 32.74], [-2.28, 5.06, 44.74], [-0.65, 3.44, 44.09], [-0.65, 5.06, 42.18], [-8.78, 3.44, 41.28], [-2.28, 5.06, 39.42], [-0.65, 3.44, 38.5], [-0.65, 5.06, 36.66], [-8.77, 3.43, 35.72], [-8.73, 5.07, 33.95], [-0.62, 3.44, 32.89], [-5.53, 5.06, 44.74], [-3.9, 3.44, 44.09], [-3.9, 5.06, 42.18], [-2.28, 3.44, 41.28], [-5.53, 5.06, 39.42], [-3.9, 3.44, 38.5], [-3.9, 5.06, 36.65], [-2.27, 3.45, 35.73], [-2.21, 5.06, 33.92], [-3.89, 3.47, 32.98], [-8.78, 1.81, 44.74], [-7.15, 0.19, 44.09], [-7.15, 1.81, 42.18], [-5.53, 0.19, 41.28], [-8.78, 1.81, 39.42], [-7.15, 0.19, 38.5], [-7.14, 1.82, 36.66], [-5.53, 0.18, 35.77], [-5.53, 1.79, 33.97], [-7.11, 0.16, 32.86], [-2.28, 1.81, 44.74], [-0.65, 0.19, 44.09], [-0.65, 1.81, 42.18], [-8.78, 0.19, 41.28], [-2.28, 1.81, 39.42], [-0.65, 0.19, 38.5], [-0.65, 1.82, 36.66], [-8.77, 0.22, 35.79], [-8.79, 1.79, 33.94], [-0.67, 0.2, 32.99], [-5.53, 1.81, 44.74], [-3.9, 0.19, 44.09], [-3.9, 1.81, 42.18], [-2.28, 0.19, 41.28], [-5.53, 1.81, 39.42], [-3.9, 0.19, 38.5], [-3.91, 1.82, 36.65], [-2.29, 0.18, 35.74], [-2.31, 1.83, 33.94], [-3.97, 0.17, 32.87], [-8.78, 8.32, 44.74], [-7.15, 6.69, 44.09], [-7.15, 8.32, 42.18], [-5.53, 6.69, 41.28], [-8.78, 8.31, 39.42], [-7.15, 6.69, 38.5], [-7.15, 8.31, 36.67], [-5.54, 6.65, 35.72], [-5.56, 8.32, 33.97], [-7.28, 6.84, 32.7], [-2.28, 8.32, 44.74], [-0.65, 6.69, 44.09], [-0.65, 8.32, 42.18], [-8.78, 6.69, 41.28], [-2.28, 8.31, 39.42], [-0.65, 6.69, 38.5], [-0.65, 8.31, 36.67], [-8.78, 6.68, 35.76], [-8.78, 8.34, 34.03], [-0.58, 6.73, 32.85], [-5.53, 8.32, 44.74], [-3.9, 6.69, 44.09], [-3.9, 8.32, 42.18], [-2.28, 6.69, 41.28], [-5.53, 8.31, 39.42], [-3.9, 6.69, 38.5], [-3.91, 8.31, 36.66], [-2.27, 6.68, 35.74], [-2.28, 8.31, 33.93], [-3.88, 6.65, 32.98]], "largest_force_eV_per_A": 0.028}, "notes_on_the_results": {"warnings": ["Ca₃BiN's bare levels, and so the dipole, are those of its partly filled plane, and may be far from a real surface's. So may the line-up, where the crystals hardly bond.", "The Fermi level has reached r²SCAN's own valence band, whose carriers hold it back, so the barriers are less sure. The edges are read just behind the relaxed atoms.", "The joined cell has rearranged, moving an atom of Ca in Ca₃BiN by 1.9 Å, and another search could end elsewhere.", "The crystals have begun to react or mix, and the values include that. These atoms have lost at least half of their shortest bonds to their own crystal, and are bonded to the other: 1 Ca of Ca₃BiN (from N to P).", "The comparison with measurements had no search of the whole zone, and took every spin–orbit shift from r²SCAN, so it doesn't test how the edges of Ca₃BiN are found here."], "why_null": "Values of electron_barrier_eV, hole_barrier_eV, interface_dipole_eV and other_endings that aren't known to be sound are left out."}, "run_times": ["structure search with the learned potential PET-MAD and D3 (190 atoms): 278 s on 16 vCPUs (Intel Xeon).", "r²SCAN+rVV10 potentials and edges of a bulk crystal in our DFT code (5 atoms): 5 s on 16 vCPUs (AMD EPYC).", "HSE06 band edges of a bulk crystal in our DFT code (5 atoms): 7 s on 16 vCPUs (AMD EPYC).", "r²SCAN+rVV10 relaxation of a slab in our DFT code, 5 runs (90 to 190 atoms): 90 to 1,046 s each on 16 vCPUs (AMD EPYC, Intel Xeon).", "r²SCAN+rVV10 single point of a slab in our DFT code, 2 runs (190 atoms): 575 to 870 s each on 60 vCPUs (AMD EPYC).", "r²SCAN+rVV10 single point of a slab in our DFT code, 3 runs (90 to 100 atoms): 228 to 291 s each on 16 vCPUs (Intel Xeon).", "HSE06 band edges of Ca₃BiN, at listed points and over the zone, in our DFT code (5 atoms): 8 s on 16 vCPUs (AMD EPYC).", "HSE06 band edges of Ca₃BiN over the zone, without and with spin–orbit coupling, each started from r²SCAN, in our DFT code (5 atoms): 58 s on 16 vCPUs (Intel Xeon)."]}